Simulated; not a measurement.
{"material": "P-43m Cu₃TaTe₄(110) on P6₃/mmc MoS₂(0001)", "family": "junctions of semiconductors and insulators", "design": {"substrate": "MoS2", "film": "Cu3TaTe4", "fit": 1}, "method": "One abrupt interface between two stoichiometric slabs in vacuum, at 0 K, with the film strained to the substrate. Indices are on the axes of each space group's standard setting. Each crystal was relaxed beforehand in r²SCAN+rVV10 in VASP. The learned potential PET-MAD ranked its faces and endings, and with D3 chose the arrangement, and but for magnetic metals and some other magnets set the film's thinning and inner displacements and each slab's far face, which DFT holds as they are. r²SCAN+rVV10 in our DFT code (PAW, 480 eV, dipole correction) relaxed up to 6 Å on each side of the interface, and the same atoms of each slab alone, for up to three pairs of endings. The values are those of the pair with the highest work of separation less the cost of its two cuts, which is the potential's less what the bare slabs gain in DFT. Band edges are those of the unstrained bulk crystals in HSE06, plus any spin–orbit shift from r²SCAN in VASP, lined up by the atoms' potentials in each slab's middle, and followed to the interface along any field there.", "check_against_measurements": {"summary": "The valence offsets were compared with published measurements on 103 pairs, whatever face was measured, and the conduction offsets on 40, many of them derived from measured gaps. They were 0.91 and 0.93 eV off (root mean square). Half of the valence offsets were within 0.38 eV, but 19 missed by over 1 eV, and the worst by 3.9 eV. Sorted afterwards, those with a face that is said to be made neutral by a partly filled plane, or with a warning of a field, did no better than predicting no change, and those with a gap of over 6 eV were about 1.2 eV off. The work and the dipole are unchecked. About a fifth of the library was added after this comparison: most of its magnets, ordered alloys and semimetals, every crystal of over 24 atoms, and those with Pr, Nd or a noble gas.", "properties": {"valence offset": {"bar": "missed, with a mean error in a change of 0.92 eV, against a bar of 0.35 and 1.76 for predicting no change", "least_change_taken_as_resolved": "0.95 eV"}, "conduction offset": {"bar": "missed, with a mean error in a change of 0.70 eV, against a bar of 0.35 and 1.42 for predicting no change", "least_change_taken_as_resolved": "0.95 eV"}}}, "warnings": ["Nothing tests how far the two crystals would react in time, or whether this interface could be grown. Other faces, endings or oxygen contents can give very different values."], "caution": "Some of these results are doubtful; see the notes after them.", "substrate": {"formula": "MoS2", "space_group": "P6_3/mmc", "lattice_lengths_A": [3.175, 3.175, 12.402], "face": "(0001)", "cells_in_the_ending": 1, "outer_planes_before_relaxing": "S, Mo at 1.6 Å", "on_the_relaxed_bare_face": "each element's outermost atom lies at a depth of 0.0 Å for S and 1.6 Å for Mo", "hse06_gap_eV": 1.45, "r2scan_rvv10_gap_without_spin_orbit_coupling_eV": 1.01, "spin_orbit_coupling_included": true, "bare_ionisation_energy_eV": 5.73, "bare_electron_affinity_eV": 4.29}, "film": {"formula": "Cu3TaTe4", "space_group": "P-43m", "lattice_lengths_A": [5.907, 5.907, 5.907], "face": "(110)", "cells_in_the_ending": 1, "outer_planes_before_relaxing": "CuTe, CuTaTe₂ at 2.2 Å (the cut goes through a plane of Cu₂Te₂, and leaves it partly filled, with CuTe)", "on_the_relaxed_bare_face": "each element's outermost atom lies at a depth of 0.0 Å for Te, 0.5 Å for Cu and 2.2 Å for Ta", "note": "The lattice lengths are the unstrained crystal's, and the bare levels the strained film's.", "hse06_gap_eV": 1.63, "r2scan_rvv10_gap_without_spin_orbit_coupling_eV": 1.26, "spin_orbit_coupling_included": true, "bare_ionisation_energy_eV": 4.84, "bare_electron_affinity_eV": 3.21}, "fit": "2 cells of Cu₃TaTe₄(110) on 11 of MoS₂(0001), with [1-10] along [5-4-10], in 96.0 Å² and 228 atoms; the film is strained by +1.8% and −4.5% in the plane and +1.2% along its normal", "values": {"valence_offset_eV": 0.85, "conduction_offset_eV": 1.04, "work_of_separation_J_per_m2": 0.28, "shortest_distance_across_A": 2.26, "interface_dipole_eV": -0.04, "alignment": "staggered (type II), with the lower conduction edge in MoS₂ and the higher valence edge in Cu₃TaTe₄"}, "standard_errors": {}, "definitions": {"valence_offset_eV": "The film's valence edge less the substrate's.", "conduction_offset_eV": "The film's conduction edge less the substrate's.", "work_of_separation_J_per_m2": "The energy to part the interface into two relaxed slabs, with the film still strained.", "shortest_distance_across_A": "The shortest distance between an atom of the substrate and one of the film.", "interface_dipole_eV": "How far joining raises the film's levels against the substrate's, from where a common vacuum level puts them."}, "search": ["the learned potential PET-MAD, with D3's dispersion, relaxed 32 placings, and has a work of separation of 0.36 J/m² for this one", "MoS₂ ends, before relaxing and in one cell of its face, in S, Mo at 1.6 Å", "Cu₃TaTe₄ ends, before relaxing and in one cell of its face, in CuTe, CuTaTe₂ at 2.2 Å (the cut goes through a plane of Cu₂Te₂, and leaves it partly filled, with CuTe)"], "other_endings": [], "bonding": "shortest distance across 2.26 Å (Cu–S, the film's atom first); contacts within 1.17 times their covalent radii and 0.7 Å of both atoms' shortest: Cu–S 2.1 per nm² at 2.26–2.35 Å", "structure": {"cell_A": [[-1.587, 8.248, 0.0], [-11.112, -2.749, 0.0], [0.0, 0.0, 64.0]], "symbols": "S Mo S S Mo S S Mo S S Mo S S Mo S S Mo S S Mo S S Mo S S Mo S S Mo S S Mo S S Mo S S Mo S S Mo S S Mo S S Mo S S Mo S S Mo S S Mo S S Mo S S Mo S S Mo S S Mo S S Mo S S Mo S S Mo S S Mo S S Mo S S Mo S S Mo S S Mo S S Mo S S Mo S S Mo S S Mo S S Mo S S Mo S S Mo S S Mo S S Mo S S Mo S S Mo S S Mo S S Mo S Te Cu Cu Ta Te Te Te Cu Cu Te Cu Ta Te Te Te Cu Cu Te Cu Ta Te Te Te Cu Cu Te Cu Ta Te Te Te Cu Cu Te Cu Ta Te Te Te Cu Cu Te Cu Ta Te Te Cu Te Te Cu Cu Ta Te Te Te Cu Cu Te Cu Ta Te Te Te Cu Cu Te Cu Ta Te Te Te Cu Cu Te Cu Ta Te Te Te Cu Cu Te Cu Ta Te Te Te Cu Cu Te Cu Ta Te Te Cu Te", "substrate_atoms": 132, "positions_from_the_learned_potential_A": [[-7.94, 0.92, 7.19], [-9.53, 1.83, 8.75], [-7.94, 0.92, 10.3], [-9.52, 1.83, 13.35], [-7.94, 0.92, 14.91], [-9.52, 1.83, 16.46], [-7.94, 0.92, 19.55], [-9.52, 1.83, 21.11], [-7.94, 0.92, 22.66], [-9.51, 1.84, 25.68], [-7.94, 0.92, 27.24], [-9.52, 1.83, 28.8], [-9.53, 3.67, 7.19], [-11.11, 4.58, 8.75], [-9.53, 3.67, 10.3], [-11.11, 4.58, 13.35], [-9.52, 3.67, 14.91], [-11.11, 4.58, 16.46], [-9.52, 3.67, 19.55], [-11.11, 4.58, 21.11], [-9.52, 3.67, 22.66], [-11.09, 4.57, 25.68], [-9.52, 3.66, 27.26], [-11.11, 4.58, 28.79], [-4.76, 0.92, 7.19], [-6.35, 1.83, 8.75], [-4.76, 0.92, 10.3], [-6.35, 1.83, 13.35], [-4.76, 0.92, 14.91], [-6.35, 1.83, 16.46], [-4.76, 0.92, 19.55], [-6.35, 1.83, 21.11], [-4.76, 0.92, 22.66], [-6.35, 1.84, 25.69], [-4.75, 0.92, 27.22], [-6.34, 1.82, 28.8], [-6.35, 3.67, 7.19], [-7.94, 4.58, 8.75], [-6.35, 3.67, 10.3], [-7.94, 4.58, 13.35], [-6.35, 3.67, 14.91], [-7.94, 4.58, 16.46], [-6.35, 3.67, 19.55], [-7.94, 4.58, 21.11], [-6.35, 3.67, 22.66], [-7.93, 4.58, 25.71], [-6.35, 3.66, 27.27], [-7.95, 4.62, 28.87], [-7.94, 6.42, 7.19], [-7.94, -0.92, 8.75], [-7.94, 6.42, 10.3], [-7.94, -0.92, 13.35], [-7.94, 6.42, 14.91], [-7.94, -0.92, 16.46], [-7.94, 6.42, 19.55], [-7.94, -0.92, 21.11], [-7.94, 6.42, 22.66], [-7.94, -0.91, 25.67], [-7.95, 6.42, 27.24], [-7.95, -0.91, 28.79], [-1.59, 0.92, 7.19], [-3.18, 1.83, 8.75], [-1.59, 0.92, 10.3], [-3.17, 1.83, 13.35], [-1.59, 0.92, 14.91], [-3.17, 1.83, 16.46], [-1.59, 0.92, 19.55], [-3.17, 1.83, 21.11], [-1.59, 0.92, 22.66], [-3.16, 1.83, 25.68], [-1.59, 0.92, 27.24], [-3.17, 1.83, 28.8], [-3.18, 3.67, 7.19], [-4.76, 4.58, 8.75], [-3.18, 3.67, 10.3], [-4.76, 4.58, 13.35], [-3.17, 3.67, 14.91], [-4.76, 4.58, 16.46], [-3.17, 3.67, 19.55], [-4.76, 4.58, 21.11], [-3.17, 3.67, 22.66], [-4.77, 4.54, 25.67], [-3.17, 3.65, 27.24], [-4.75, 4.57, 28.8], [-4.76, 6.42, 7.19], [-4.76, -0.92, 8.75], [-4.76, 6.42, 10.3], [-4.76, -0.92, 13.35], [-4.76, 6.42, 14.91], [-4.76, -0.92, 16.46], [-4.76, 6.42, 19.55], [-4.76, -0.92, 21.11], [-4.76, 6.42, 22.66], [-4.76, -0.92, 25.66], [-4.75, 6.37, 27.2], [-4.72, -0.93, 28.7], [-9.53, -1.83, 7.19], [-11.11, -0.92, 8.75], [-9.53, -1.83, 10.3], [-11.11, -0.92, 13.35], [-9.52, -1.83, 14.91], [-11.11, -0.92, 16.46], [-9.52, -1.83, 19.55], [-11.11, -0.92, 21.11], [-9.52, -1.83, 22.66], [-11.11, -0.92, 25.67], [-9.52, -1.84, 27.22], [-11.11, -0.89, 28.74], [-11.11, 0.92, 7.19], [-1.59, 4.58, 8.75], [-11.11, 0.92, 10.3], [-1.59, 4.58, 13.35], [-11.11, 0.92, 14.91], [-1.59, 4.58, 16.46], [-11.11, 0.92, 19.55], [-1.59, 4.58, 21.11], [-11.11, 0.92, 22.66], [-1.59, 4.58, 25.67], [-11.11, 0.93, 27.22], [-1.58, 4.57, 28.79], [-1.59, 6.42, 7.19], [-3.18, 7.33, 8.75], [-1.59, 6.42, 10.3], [-3.17, 7.33, 13.35], [-1.59, 6.42, 14.91], [-3.17, 7.33, 16.46], [-1.59, 6.42, 19.55], [-3.17, 7.33, 21.11], [-1.59, 6.42, 22.66], [-3.15, 7.32, 25.69], [-1.57, 6.4, 27.24], [-3.19, 7.28, 28.79], [-6.41, 2.9, 56.81], [-7.24, 0.64, 56.3], [-10.65, 1.89, 54.6], [-7.87, 2.55, 54.58], [-8.86, 0.0, 54.54], [-9.77, 4.34, 54.62], [-5.61, -1.27, 52.54], [-8.31, 4.63, 52.51], [-7.46, 0.52, 52.43], [-6.4, 2.88, 52.39], [-9.86, -2.21, 50.36], [-7.06, -1.59, 50.36], [-9.66, 4.2, 50.36], [-8.98, 0.23, 50.36], [-6.4, 2.86, 48.32], [-7.48, 0.51, 48.26], [-8.27, 4.63, 48.22], [-5.61, -1.26, 48.17], [-10.65, 1.91, 46.13], [-7.86, 2.53, 46.13], [-8.87, 0.08, 46.13], [-9.77, 4.35, 46.13], [-5.61, -1.26, 44.09], [-8.28, 4.63, 44.04], [-7.48, 0.51, 44.0], [-6.4, 2.87, 43.94], [-9.86, -2.21, 41.9], [-7.06, -1.59, 41.9], [-9.66, 4.2, 41.9], [-8.98, 0.23, 41.9], [-6.4, 2.86, 39.86], [-7.48, 0.51, 39.81], [-8.27, 4.63, 39.77], [-5.61, -1.26, 39.72], [-10.65, 1.91, 37.68], [-7.86, 2.53, 37.68], [-8.87, 0.08, 37.68], [-9.77, 4.35, 37.68], [-5.54, -1.33, 35.73], [-8.28, 4.57, 35.53], [-7.38, 0.46, 35.64], [-6.38, 2.83, 35.49], [-9.7, -2.38, 33.8], [-7.04, -1.53, 33.56], [-9.39, 4.18, 33.15], [-9.05, 0.13, 33.73], [-8.23, 5.32, 31.09], [-5.8, -0.54, 31.53], [-0.85, 4.28, 56.81], [-1.68, 2.02, 56.3], [-5.09, 3.26, 54.6], [-2.31, 3.93, 54.58], [-3.3, 1.38, 54.54], [-4.22, 5.71, 54.62], [-0.05, 0.1, 52.54], [-2.75, 6.01, 52.51], [-1.9, 1.89, 52.43], [-0.85, 4.25, 52.39], [-4.3, -0.84, 50.36], [-1.51, -0.22, 50.36], [-4.1, 5.57, 50.36], [-3.43, 1.6, 50.36], [-0.85, 4.24, 48.32], [-1.93, 1.88, 48.26], [-2.71, 6.01, 48.22], [-0.05, 0.12, 48.17], [-5.1, 3.29, 46.13], [-2.3, 3.9, 46.13], [-3.31, 1.45, 46.13], [-4.22, 5.73, 46.13], [-0.05, 0.11, 44.09], [-2.72, 6.0, 44.04], [-1.92, 1.88, 44.0], [-0.85, 4.24, 43.94], [-4.3, -0.84, 41.9], [-1.51, -0.22, 41.9], [-4.1, 5.57, 41.9], [-3.43, 1.6, 41.9], [-0.85, 4.24, 39.86], [-1.93, 1.88, 39.81], [-2.71, 6.01, 39.77], [-0.05, 0.12, 39.72], [-5.1, 3.29, 37.68], [-2.3, 3.9, 37.68], [-3.31, 1.45, 37.68], [-4.22, 5.73, 37.68], [-0.11, -0.0, 35.82], [-2.82, 5.92, 35.47], [-1.89, 1.88, 35.59], [-0.86, 4.24, 35.49], [-4.25, -0.74, 33.55], [-1.45, -0.12, 33.53], [-4.04, 5.67, 33.1], [-3.34, 1.68, 33.48], [-3.07, 6.93, 31.02], [-10.95, -2.23, 31.59]], "relaxed_positions_A": [[-7.94, 0.92, 7.19], [-9.53, 1.83, 8.75], [-7.94, 0.92, 10.3], [-9.52, 1.83, 13.35], [-7.94, 0.92, 14.91], [-9.52, 1.83, 16.46], [-7.94, 0.92, 19.55], [-9.52, 1.83, 21.11], [-7.94, 0.92, 22.66], [-9.51, 1.85, 25.73], [-7.93, 0.91, 27.29], [-9.53, 1.82, 28.84], [-9.53, 3.67, 7.19], [-11.11, 4.58, 8.75], [-9.53, 3.67, 10.3], [-11.11, 4.58, 13.35], [-9.52, 3.67, 14.91], [-11.11, 4.58, 16.46], [-9.52, 3.67, 19.55], [-11.11, 4.58, 21.11], [-9.52, 3.67, 22.66], [-11.09, 4.57, 25.72], [-9.52, 3.66, 27.3], [-11.11, 4.58, 28.84], [-4.76, 0.92, 7.19], [-6.35, 1.83, 8.75], [-4.76, 0.92, 10.3], [-6.35, 1.83, 13.35], [-4.76, 0.92, 14.91], [-6.35, 1.83, 16.46], [-4.76, 0.92, 19.55], [-6.35, 1.83, 21.11], [-4.76, 0.92, 22.66], [-6.35, 1.84, 25.74], [-4.75, 0.91, 27.26], [-6.34, 1.81, 28.85], [-6.35, 3.67, 7.19], [-7.94, 4.58, 8.75], [-6.35, 3.67, 10.3], [-7.94, 4.58, 13.35], [-6.35, 3.67, 14.91], [-7.94, 4.58, 16.46], [-6.35, 3.67, 19.55], [-7.94, 4.58, 21.11], [-6.35, 3.67, 22.66], [-7.93, 4.57, 25.76], [-6.35, 3.66, 27.32], [-7.95, 4.62, 28.92], [-7.94, 6.42, 7.19], [-7.94, -0.92, 8.75], [-7.94, 6.42, 10.3], [-7.94, -0.92, 13.35], [-7.94, 6.42, 14.91], [-7.94, -0.92, 16.46], [-7.94, 6.42, 19.55], [-7.94, -0.92, 21.11], [-7.94, 6.42, 22.66], [-7.93, -0.91, 25.72], [-7.94, 6.42, 27.28], [-7.95, -0.92, 28.83], [-1.59, 0.92, 7.19], [-3.18, 1.83, 8.75], [-1.59, 0.92, 10.3], [-3.17, 1.83, 13.35], [-1.59, 0.92, 14.91], [-3.17, 1.83, 16.46], [-1.59, 0.92, 19.55], [-3.17, 1.83, 21.11], [-1.59, 0.92, 22.66], [-3.16, 1.82, 25.72], [-1.59, 0.9, 27.28], [-3.17, 1.82, 28.84], [-3.18, 3.67, 7.19], [-4.76, 4.58, 8.75], [-3.18, 3.67, 10.3], [-4.76, 4.58, 13.35], [-3.17, 3.67, 14.91], [-4.76, 4.58, 16.46], [-3.17, 3.67, 19.55], [-4.76, 4.58, 21.11], [-3.17, 3.67, 22.66], [-4.77, 4.53, 25.72], [-3.17, 3.65, 27.28], [-4.74, 4.58, 28.84], [-4.76, 6.42, 7.19], [-4.76, -0.92, 8.75], [-4.76, 6.42, 10.3], [-4.76, -0.92, 13.35], [-4.76, 6.42, 14.91], [-4.76, -0.92, 16.46], [-4.76, 6.42, 19.55], [-4.76, -0.92, 21.11], [-4.76, 6.42, 22.66], [-4.77, -0.92, 25.69], [-4.75, 6.38, 27.23], [-4.72, -0.94, 28.75], [-9.53, -1.83, 7.19], [-11.11, -0.92, 8.75], [-9.53, -1.83, 10.3], [-11.11, -0.92, 13.35], [-9.52, -1.83, 14.91], [-11.11, -0.92, 16.46], [-9.52, -1.83, 19.55], [-11.11, -0.92, 21.11], [-9.52, -1.83, 22.66], [-11.12, -0.93, 25.7], [-9.52, -1.84, 27.26], [-11.11, -0.9, 28.77], [-11.11, 0.92, 7.19], [-1.59, 4.58, 8.75], [-11.11, 0.92, 10.3], [-1.59, 4.58, 13.35], [-11.11, 0.92, 14.91], [-1.59, 4.58, 16.46], [-11.11, 0.92, 19.55], [-1.59, 4.58, 21.11], [-11.11, 0.92, 22.66], [-1.59, 4.58, 25.71], [-11.11, 0.92, 27.25], [-1.57, 4.57, 28.83], [-1.59, 6.42, 7.19], [-3.18, 7.33, 8.75], [-1.59, 6.42, 10.3], [-3.17, 7.33, 13.35], [-1.59, 6.42, 14.91], [-3.17, 7.33, 16.46], [-1.59, 6.42, 19.55], [-3.17, 7.33, 21.11], [-1.59, 6.42, 22.66], [-3.15, 7.32, 25.71], [-1.57, 6.4, 27.28], [-3.19, 7.27, 28.84], [-6.39, 2.88, 56.86], [-7.22, 0.62, 56.34], [-10.63, 1.87, 54.65], [-7.86, 2.53, 54.63], [-8.84, -0.02, 54.59], [-9.76, 4.32, 54.67], [-5.59, -1.29, 52.59], [-8.3, 4.61, 52.55], [-7.44, 0.5, 52.48], [-6.39, 2.86, 52.44], [-9.84, -2.23, 50.41], [-7.05, -1.61, 50.41], [-9.65, 4.18, 50.4], [-8.97, 0.21, 50.41], [-6.39, 2.85, 48.37], [-7.47, 0.49, 48.31], [-8.26, 4.61, 48.27], [-5.59, -1.28, 48.22], [-10.64, 1.89, 46.18], [-7.84, 2.51, 46.18], [-8.85, 0.06, 46.18], [-9.76, 4.33, 46.18], [-5.59, -1.28, 44.14], [-8.26, 4.61, 44.08], [-7.46, 0.49, 44.04], [-6.39, 2.85, 43.99], [-9.84, -2.23, 41.95], [-7.05, -1.61, 41.95], [-9.65, 4.18, 41.95], [-8.97, 0.21, 41.95], [-6.39, 2.85, 39.91], [-7.47, 0.49, 39.86], [-8.26, 4.61, 39.82], [-5.59, -1.28, 39.76], [-10.64, 1.89, 37.72], [-7.84, 2.51, 37.72], [-8.85, 0.06, 37.72], [-9.76, 4.33, 37.72], [-5.54, -1.32, 35.77], [-8.25, 4.57, 35.57], [-7.39, 0.47, 35.67], [-6.37, 2.84, 35.54], [-9.73, -2.33, 33.76], [-7.06, -1.53, 33.61], [-9.44, 4.18, 33.21], [-9.02, 0.17, 33.71], [-8.21, 5.26, 31.17], [-5.78, -0.61, 31.56], [-0.84, 4.26, 56.86], [-1.67, 2.0, 56.34], [-5.08, 3.24, 54.65], [-2.3, 3.91, 54.63], [-3.29, 1.36, 54.59], [-4.2, 5.69, 54.67], [-0.04, 0.08, 52.59], [-2.74, 5.99, 52.55], [-1.89, 1.87, 52.48], [-0.83, 4.23, 52.44], [-4.29, -0.86, 50.41], [-1.49, -0.24, 50.41], [-4.09, 5.56, 50.4], [-3.41, 1.58, 50.41], [-0.83, 4.22, 48.37], [-1.91, 1.86, 48.31], [-2.7, 5.99, 48.27], [-0.04, 0.1, 48.22], [-5.08, 3.27, 46.18], [-2.29, 3.89, 46.18], [-3.3, 1.43, 46.18], [-4.2, 5.71, 46.18], [-0.04, 0.1, 44.14], [-2.71, 5.99, 44.08], [-1.91, 1.86, 44.04], [-0.83, 4.22, 43.99], [-4.29, -0.86, 41.95], [-1.49, -0.24, 41.95], [-4.09, 5.56, 41.95], [-3.41, 1.58, 41.95], [-0.83, 4.22, 39.91], [-1.91, 1.86, 39.86], [-2.7, 5.99, 39.82], [-0.04, 0.1, 39.76], [-5.08, 3.27, 37.72], [-2.29, 3.89, 37.72], [-3.3, 1.43, 37.72], [-4.2, 5.71, 37.72], [-0.06, 0.01, 35.82], [-2.77, 5.94, 35.52], [-1.87, 1.86, 35.65], [-0.84, 4.24, 35.53], [-4.25, -0.78, 33.6], [-1.48, -0.11, 33.59], [-4.02, 5.67, 33.13], [-3.39, 1.66, 33.58], [-3.1, 7.0, 31.08], [-11.07, -2.08, 31.62]], "largest_force_eV_per_A": 0.056}, "notes_on_the_results": {"warnings": ["Cu₃TaTe₄'s bare levels, and so the dipole, are those of its partly filled plane, and may be far from a real surface's. So may the line-up, where the crystals hardly bond."]}, "run_times": ["structure search with the learned potential PET-MAD and D3 (228 atoms): 280 s on 16 vCPUs (Intel Xeon).", "r²SCAN+rVV10 potentials and edges of a bulk crystal in our DFT code, 2 runs (6 to 8 atoms): 5 to 8 s each on 16 vCPUs (AMD EPYC, Intel Xeon).", "HSE06 band edges of a bulk crystal in our DFT code, 2 runs (6 to 8 atoms): 6 to 18 s each on 16 vCPUs (AMD EPYC).", "r²SCAN+rVV10 relaxation of a slab in our DFT code, 3 runs (96 to 228 atoms): 140 to 631 s each on 16 vCPUs (AMD EPYC, Intel Xeon).", "r²SCAN+rVV10 single point of a slab in our DFT code (228 atoms): 252 s on 60 vCPUs (AMD EPYC).", "r²SCAN+rVV10 single point of a slab in our DFT code, 2 runs (96 to 132 atoms): 137 to 235 s each on 16 vCPUs (AMD EPYC)."]}